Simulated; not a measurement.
{"formula": "Rh3IrSn4", "space_group": "Pm", "property": "Bader charges", "method": {"name": "r²SCAN, with Bader's analysis of the density", "program": "our DFT code", "known_error": "In our tests on over 100 crystals, our DFT code's and VASP's mean charges of an element differed by 0.01 e in the median, and by about 0.3 e at most, in perchlorates, where our DFT code's match a calculation with all the electrons."}, "notes": ["Sites are numbered by element in the order of the structure's list, and are given only where an element's atoms differ by 0.05 e or more.", "A Bader charge is not an oxidation state: in a salt it's usually smaller, and in an alloy it also counts how the atoms share the space.", "Our own script averages the atoms' charges, and gives any maximum of the density on a bond between two like atoms of a non-metal or metalloid to those atoms.", "Electrons between the atoms, as in an electride, count as an atom's unless the density has a maximum there.", "The values leave out spin–orbit coupling."], "values": {"mean_charges_e": {"Rh": -0.67, "Ir": -0.99, "Sn": 0.75}, "charges_of_unlike_sites_e": {"Rh1": -0.69, "Rh2": -0.69, "Rh3": -0.63}, "mean_basin_volumes_Å3": {"Rh": 19.2, "Ir": 21.9, "Sn": 18.0}}, "structure": {"cell": {"a": 5.781, "b": 3.927, "c": 6.665, "beta": 89.98}, "sites": [["Rh", "1a", 0, 0, 0], ["Rh", "1a", 0.4997, 0, 0.0529], ["Rh", "1b", 0.5125, 0.5, 0.5008], ["Ir", "1b", 0.0128, 0.5, 0.5517], ["Sn", "1a", 0.2896, 0, 0.6909], ["Sn", "1a", 0.7909, 0, 0.3615], ["Sn", "1b", 0.2221, 0.5, 0.1888], ["Sn", "1b", 0.7229, 0.5, 0.8639]], "relaxed_in": "r²SCAN", "starting_structure": "a guess, made by putting other elements into another crystal's structure, and relaxing or resizing it with learned potentials"}, "ground_state": {"method": "r²SCAN", "program": "our DFT code", "energy_above_hull_meV_per_atom": 1, "magnetic_order": "none"}, "run_times": {"this_property": ["Our DFT code, r²SCAN single point with Bader charges (8 atoms, 600 k-points): 19 s on 16 vCPUs (AMD EPYC)."]}}